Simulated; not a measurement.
{"series": "Adsorption of the chlorosilanes on fluorinated wurtzite ZnO(0001), with 5.6 bridging F per nm²", "what_changes": "the number of Cl", "about": "These values are gathered from the members' own records, and the series may have further members that aren't given here. A pair of members is compared in the methods that have both. The methods disagree on it if two put it in opposite orders, each by more than any stated margin, and it's otherwise too close to tell if one is within that margin. Signs are counted likewise. A percentage is null where the mean size is within the margin. Agreement between methods doesn't show that they're right.", "quantities": [{"quantity": "adsorption energy, in eV", "methods_and_checks": ["Plane-wave PAW DFT, with one adsorbate in a periodic slab's cell. A learned potential proposed the poses, r²SCAN+rVV10 relaxed the best, and the other functionals took its lowest structure, which they relaxed again on metals and left as it was elsewhere, so another form may be lower in them. Each value is for the lowest structure found in which the adsorbate stays whole, counted from the clean slab and the free adsorbate, and is negative for binding. A member that reacted in every start, or in effect in its lowest structure, is missing. Reactions weren't searched for and no barrier was calculated, so a member with no remark on a lower product may be only metastable too. Members can also differ in their cell, as each one's coverage shows, and unlike surfaces in their slab's thickness and in how fully they're ended."], "members": [{"member": "SiH4", "note": "0.9 per nm²; Si bonded to the surface's F at 1.71 Å, with 1 Zn–F bond of the slab opened; its class is unchecked against measurements", "r²SCAN+rVV10": -0.51, "rev-vdW-DF2": -0.23, "RPBE-D3": -0.26, "HSE06-D3": -0.53, "ωB97M-V": -0.31}, {"member": "SiH2Cl2", "note": "0.9 per nm²; Si bonded to the surface's F at 1.70 Å, with 2 Zn–F bonds of the slab opened; the search also met a lower product of a reaction, at -1.92 eV in r²SCAN+rVV10; its class is unchecked against measurements", "r²SCAN+rVV10": -1.16, "rev-vdW-DF2": -0.88, "RPBE-D3": -0.9, "HSE06-D3": -1.21, "ωB97M-V": -1.0}, {"member": "SiCl4", "note": "0.9 per nm²; Si bonded to the surface's F at 1.63 Å, with 4 Zn–F bonds of the slab opened; the search also met a lower product of a reaction, at -2.33 eV in r²SCAN+rVV10; its class is unchecked against measurements", "r²SCAN+rVV10": -1.44, "rev-vdW-DF2": -1.08, "RPBE-D3": -0.98, "HSE06-D3": -1.5, "ωB97M-V": -1.38}], "agreement": {"margin": 0.05, "all methods": {"on_each_member's_sign": {"agree": 3, "disagree": 0}, "on_each_pair's_order": {"agree": 3, "disagree": 0}}, "rev-vdW-DF2 against r²SCAN+rVV10": {"on_each_member's_sign": {"agree": 3, "disagree": 0}, "on_each_pair's_order": {"agree": 3, "disagree": 0}, "mean_difference": 0.307, "mean_absolute_difference_as_percent_of_the_mean_size": 29.6, "mean_absolute_difference_in_changes_between_members_as_percent_of_their_mean_size": 8.6}, "RPBE-D3 against r²SCAN+rVV10": {"on_each_member's_sign": {"agree": 3, "disagree": 0}, "on_each_pair's_order": {"agree": 3, "disagree": 0}, "mean_difference": 0.323, "mean_absolute_difference_as_percent_of_the_mean_size": 31.2, "mean_absolute_difference_in_changes_between_members_as_percent_of_their_mean_size": 22.6}, "HSE06-D3 against r²SCAN+rVV10": {"on_each_member's_sign": {"agree": 3, "disagree": 0}, "on_each_pair's_order": {"agree": 3, "disagree": 0}, "mean_difference": -0.0433, "mean_absolute_difference_as_percent_of_the_mean_size": 4.2, "mean_absolute_difference_in_changes_between_members_as_percent_of_their_mean_size": 4.3}, "ωB97M-V against r²SCAN+rVV10": {"on_each_member's_sign": {"agree": 3, "disagree": 0}, "on_each_pair's_order": {"agree": 3, "disagree": 0}, "mean_difference": 0.14, "mean_absolute_difference_as_percent_of_the_mean_size": 13.5, "mean_absolute_difference_in_changes_between_members_as_percent_of_their_mean_size": 15.1}}}]}